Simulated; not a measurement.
{"material": "C2/m Ga₂O₃(100) on P-4m2 InGaP₂(100) [zincblende (110)]", "family": "junctions of semiconductors and insulators", "design": {"substrate": "InGaP2", "film": "Ga2O3", "fit": 1}, "method": "One abrupt interface between two stoichiometric slabs in vacuum, at 0 K, with the film strained to the substrate. Indices are on the axes of each space group's standard setting. Each crystal was relaxed beforehand in r²SCAN+rVV10 in VASP. The learned potential PET-MAD ranked its faces and endings, and with D3 chose the arrangement, and but for magnetic metals and some other magnets set the film's thinning and inner displacements and each slab's far face, which DFT holds as they are. r²SCAN+rVV10 in our DFT code (PAW, 480 eV, dipole correction) relaxed up to 6 Å on each side of the interface, and the same atoms of each slab alone, for up to three pairs of endings. The values are those of the pair with the highest work of separation less the cost of its two cuts, which is the potential's less what the bare slabs gain in DFT. Band edges are those of the unstrained bulk crystals in HSE06, plus any spin–orbit shift from r²SCAN in VASP, lined up by the atoms' potentials in each slab's middle, and followed to the interface along any field there.", "check_against_measurements": {"summary": "The valence offsets were compared with published measurements on 103 pairs, whatever face was measured, and the conduction offsets on 40, many of them derived from measured gaps. They were 0.91 and 0.93 eV off (root mean square). Half of the valence offsets were within 0.38 eV, but 19 missed by over 1 eV, and the worst by 3.9 eV. Sorted afterwards, those with a face that is said to be made neutral by a partly filled plane, or with a warning of a field, did no better than predicting no change, and those with a gap of over 6 eV were about 1.2 eV off. The work and the dipole are unchecked. About a fifth of the library was added after this comparison: most of its magnets, ordered alloys and semimetals, every crystal of over 24 atoms, and those with Pr, Nd or a noble gas.", "properties": {"valence offset": {"bar": "missed, with a mean error in a change of 0.92 eV, against a bar of 0.35 and 1.76 for predicting no change", "least_change_taken_as_resolved": "0.95 eV"}, "conduction offset": {"bar": "missed, with a mean error in a change of 0.70 eV, against a bar of 0.35 and 1.42 for predicting no change", "least_change_taken_as_resolved": "0.95 eV"}}}, "known_limit": "Our DFT code often warns that a k-mesh, which is shifted off Γ, lacks the crystal's symmetry. For 107 bulk crystals with that warning, the HSE06 gaps were within 0.1 eV of VASP's. Its effect on the slabs is untested.", "warnings": ["Under this face, InGaP₂'s ordered cell has planes with unlike shares of In and Ga, where a random alloy's are alike. So its bare levels and the values belong to this ordering and ending, and needn't be the alloy's.", "InGaP₂ is a small ordered cell, which stands for a crystal whose mixed atoms are usually disordered. Its gap and band edges may differ from a random one's by a few tenths of an eV.", "Nothing tests how far the two crystals would react in time, or whether this interface could be grown. Other faces, endings or oxygen contents can give very different values."], "substrate": {"formula": "InGaP2", "space_group": "P-4m2", "lattice_lengths_A": [3.985, 3.985, 5.709], "face": "(100)", "cells_in_the_ending": 1, "outer_planes_before_relaxing": "InP, GaP at 2.0 Å", "on_the_relaxed_bare_face": "each element's outermost atom lies at a depth of 0.0 Å for P, 0.6 Å for In and 2.1 Å for Ga", "hse06_gap_eV": 1.78, "r2scan_rvv10_gap_without_spin_orbit_coupling_eV": 1.39, "spin_orbit_coupling_included": true, "bare_ionisation_energy_eV": 5.42, "bare_electron_affinity_eV": 3.64}, "film": {"formula": "Ga2O3", "space_group": "C2/m", "lattice_lengths_A": [12.235, 3.04, 5.807], "face": "(100)", "cells_in_the_ending": 1, "outer_planes_before_relaxing": "GaO₂, Ga at 1.0 Å, O₂ at 2.1 Å", "on_the_relaxed_bare_face": "each element's outermost atom lies at a depth of 0.0 Å for O and 0.3 Å for Ga", "note": "The lattice lengths are the unstrained crystal's, and the bare levels the strained film's.", "hse06_gap_eV": 4.17, "r2scan_rvv10_gap_without_spin_orbit_coupling_eV": 2.97, "spin_orbit_coupling_included": true, "bare_ionisation_energy_eV": 8.21, "bare_electron_affinity_eV": 4.04}, "fit": "4 cells of Ga₂O₃(100) on 3 of InGaP₂(100), with [001] along [001], in 68.2 Å² and 232 atoms; the film is strained by −1.7% and −1.7% in the plane and +2.1% along its normal", "values": {"valence_offset_eV": -2.47, "conduction_offset_eV": -0.08, "work_of_separation_J_per_m2": 0.51, "shortest_distance_across_A": 2.35, "interface_dipole_eV": 0.32, "alignment": "between types I and II, as the two conduction edges are nearly level"}, "standard_errors": {}, "definitions": {"valence_offset_eV": "The film's valence edge less the substrate's.", "conduction_offset_eV": "The film's conduction edge less the substrate's.", "work_of_separation_J_per_m2": "The energy to part the interface into two relaxed slabs, with the film still strained.", "shortest_distance_across_A": "The shortest distance between an atom of the substrate and one of the film.", "interface_dipole_eV": "How far joining raises the film's levels against the substrate's, from where a common vacuum level puts them."}, "search": ["the learned potential PET-MAD, with D3's dispersion, relaxed 32 placings of 2 pairs of endings, and has a work of separation of 0.51 J/m² for this one", "InGaP₂ ends, before relaxing and in one cell of its face, in InP, GaP at 2.0 Å", "Ga₂O₃ ends, before relaxing and in one cell of its face, in GaO₂, Ga at 1.0 Å, O₂ at 2.1 Å", "InGaP₂'s indices are on its ordered cell's axes, and its (100) is the (110) face of its parent zincblende"], "other_endings": ["in the same DFT with InGaP₂ ending in GaP, InP at 2.0 Å, which ranks 0.17 J/m² behind: valence offset −2.38 eV, conduction offset +0.00 eV, dipole +0.07 eV and work of separation 0.33 J/m², with a bare ionisation energy of 5.76 eV for InGaP₂ and O–Ga nearest across (its joined cell's furthest atom, of O, moved 0.51 Å)"], "bonding": "shortest distance across 2.35 Å (O–In, the film's atom first); contacts within 1.17 times their covalent radii and 0.7 Å of both atoms' shortest: O–In 2.9 per nm² at 2.35–2.37 Å, Ga–P 2.9 per nm² at 2.46–2.67 Å", "structure": {"cell_A": [[0.0, 5.709, 0.0], [-11.954, 0.0, 0.0], [0.0, 0.0, 60.48]], "symbols": "Ga P In P Ga P In P Ga P In P Ga P In P Ga P In P Ga P In P Ga P In P Ga P In P Ga P In P Ga P In P Ga P In P Ga P In P Ga P In P Ga P In P Ga P In P Ga P In P Ga P In P Ga P In P O O Ga Ga O O Ga Ga O O O O Ga Ga O O Ga Ga O O O O Ga Ga O O Ga Ga O O O O Ga Ga O O Ga Ga O O O O Ga Ga O O Ga Ga O O O O Ga Ga O O Ga Ga O O O O Ga Ga O O Ga Ga O O O O Ga Ga O O Ga Ga O O O O Ga Ga O O Ga Ga O O O O Ga Ga O O Ga Ga O O O O Ga Ga O O Ga Ga O O O O Ga Ga O O Ga Ga O O O O Ga Ga O O Ga Ga O O O O Ga Ga O O Ga Ga O O O O Ga Ga O O Ga Ga O O O O Ga Ga O O Ga Ga O O", "substrate_atoms": 72, "positions_from_the_learned_potential_A": [[-5.98, 2.5, 7.47], [-7.97, 1.45, 6.78], [-7.97, 0.02, 8.91], [-5.98, 4.18, 9.09], [-5.97, 2.84, 11.06], [-7.97, 1.52, 11.0], [-7.97, 0.0, 13.02], [-5.98, 4.16, 13.02], [-5.98, 2.85, 15.01], [-7.97, 1.55, 15.01], [-7.97, 0.0, 17.0], [-5.98, 4.16, 17.0], [-5.98, 2.85, 19.0], [-7.97, 1.55, 19.0], [-7.97, 0.0, 20.99], [-5.98, 4.16, 20.99], [-5.98, 2.85, 22.98], [-7.97, 1.55, 22.98], [-7.98, 0.01, 25.01], [-5.98, 4.17, 24.94], [-6.03, 2.89, 26.93], [-7.99, 1.57, 27.01], [-8.01, 5.6, 28.9], [-6.05, 4.1, 28.91], [-2.0, 2.5, 7.47], [-3.99, 1.45, 6.78], [-3.98, 0.02, 8.91], [-1.99, 4.18, 9.09], [-1.99, 2.84, 11.06], [-3.98, 1.52, 11.0], [-3.98, 0.0, 13.02], [-1.99, 4.16, 13.02], [-1.99, 2.85, 15.01], [-3.98, 1.55, 15.01], [-3.98, 0.0, 17.0], [-1.99, 4.16, 17.0], [-1.99, 2.85, 19.0], [-3.98, 1.55, 19.0], [-3.98, 0.0, 20.99], [-1.99, 4.16, 20.99], [-1.99, 2.85, 22.98], [-3.98, 1.55, 22.98], [-3.99, 0.02, 24.99], [-2.0, 4.17, 24.94], [-1.96, 2.88, 26.93], [-3.99, 1.61, 26.99], [-4.0, 5.43, 28.63], [-1.94, 4.1, 28.91], [-9.97, 2.5, 7.47], [-0.0, 1.45, 6.78], [-11.95, 0.02, 8.91], [-9.96, 4.18, 9.09], [-9.96, 2.84, 11.06], [-11.95, 1.52, 11.0], [0.0, 0.0, 13.02], [-9.96, 4.16, 13.02], [-9.96, 2.85, 15.01], [0.0, 1.55, 15.01], [0.0, 0.0, 17.0], [-9.96, 4.16, 17.0], [-9.96, 2.85, 19.0], [0.0, 1.55, 19.0], [0.0, 0.0, 20.99], [-9.96, 4.16, 20.99], [-9.96, 2.85, 22.98], [0.0, 1.55, 22.98], [-0.01, 0.01, 25.0], [-9.97, 4.16, 24.95], [-9.97, 2.85, 26.92], [-11.95, 1.57, 27.0], [-11.95, 5.61, 28.89], [-9.98, 4.13, 28.86], [-1.07, 4.14, 53.7], [-1.07, 0.93, 53.69], [-11.53, 5.39, 53.42], [-1.07, 2.54, 52.77], [-11.53, 2.55, 51.68], [-11.53, 5.36, 51.52], [-1.07, 5.39, 50.48], [-2.56, 2.46, 49.72], [-1.07, 1.26, 49.59], [-1.07, 3.83, 49.52], [-11.53, 2.67, 47.68], [-2.56, 5.26, 47.58], [-1.07, 4.05, 47.5], [-11.53, 1.12, 46.65], [-1.07, 1.15, 45.58], [-1.07, 3.91, 45.56], [-11.53, 3.95, 44.49], [-1.07, 1.02, 43.64], [-11.53, 5.52, 43.56], [-11.53, 2.4, 43.46], [-1.07, 1.23, 41.61], [-1.07, 3.82, 41.51], [-11.53, 2.61, 41.44], [-1.07, 5.39, 40.58], [-11.53, 5.43, 39.52], [-11.53, 2.48, 39.49], [-1.07, 2.51, 38.43], [-2.56, 5.29, 37.57], [-1.07, 4.08, 37.49], [-1.07, 0.96, 37.4], [-11.5, 5.51, 35.51], [-2.53, 2.39, 35.49], [-1.04, 1.19, 35.39], [-11.49, 3.98, 34.45], [-1.07, 4.0, 33.45], [-1.04, 1.07, 33.43], [-11.55, 1.13, 32.32], [-1.16, 3.9, 31.51], [-11.59, 2.7, 31.34], [-11.65, 5.36, 31.16], [-4.06, 4.14, 53.7], [-4.06, 0.93, 53.69], [-2.56, 5.39, 53.42], [-4.05, 2.54, 52.77], [-2.56, 2.55, 51.68], [-2.56, 5.36, 51.52], [-4.06, 5.39, 50.48], [-5.55, 2.46, 49.72], [-4.06, 1.26, 49.59], [-4.06, 3.83, 49.52], [-2.56, 2.67, 47.68], [-5.55, 5.26, 47.58], [-4.06, 4.05, 47.5], [-2.56, 1.12, 46.65], [-4.06, 1.15, 45.58], [-4.06, 3.91, 45.56], [-2.56, 3.95, 44.49], [-4.06, 1.02, 43.64], [-2.56, 5.52, 43.56], [-2.56, 2.4, 43.46], [-4.06, 1.23, 41.61], [-4.06, 3.82, 41.51], [-2.56, 2.61, 41.44], [-4.06, 5.39, 40.58], [-2.56, 5.43, 39.52], [-2.56, 2.48, 39.49], [-4.06, 2.51, 38.43], [-5.55, 5.29, 37.57], [-4.06, 4.08, 37.49], [-4.06, 0.96, 37.4], [-2.53, 5.53, 35.57], [-5.58, 2.38, 35.5], [-4.05, 1.2, 35.43], [-2.51, 3.96, 34.61], [-4.05, 3.96, 33.63], [-4.05, 1.05, 33.52], [-2.58, 1.05, 32.45], [-4.06, 3.89, 31.77], [-2.63, 2.62, 31.5], [-2.65, 5.21, 31.44], [-7.05, 4.14, 53.7], [-7.04, 0.93, 53.69], [-5.55, 5.39, 53.42], [-7.04, 2.54, 52.77], [-5.55, 2.55, 51.68], [-5.55, 5.36, 51.52], [-7.04, 5.39, 50.48], [-8.54, 2.46, 49.72], [-7.05, 1.26, 49.59], [-7.05, 3.83, 49.52], [-5.55, 2.67, 47.68], [-8.54, 5.26, 47.58], [-7.04, 4.05, 47.5], [-5.55, 1.12, 46.65], [-7.04, 1.15, 45.58], [-7.04, 3.91, 45.56], [-5.55, 3.95, 44.49], [-7.04, 1.02, 43.64], [-5.55, 5.52, 43.56], [-5.55, 2.4, 43.46], [-7.04, 1.23, 41.61], [-7.04, 3.82, 41.51], [-5.55, 2.61, 41.44], [-7.04, 5.39, 40.58], [-5.55, 5.43, 39.52], [-5.55, 2.48, 39.49], [-7.04, 2.51, 38.43], [-8.54, 5.29, 37.57], [-7.04, 4.08, 37.49], [-7.04, 0.96, 37.4], [-5.57, 5.53, 35.57], [-8.57, 2.41, 35.4], [-7.07, 1.19, 35.4], [-5.59, 3.96, 34.62], [-7.04, 4.0, 33.48], [-7.07, 1.07, 33.44], [-5.53, 1.05, 32.46], [-6.95, 3.91, 31.55], [-5.49, 2.62, 31.52], [-5.47, 5.21, 31.47], [-10.03, 4.14, 53.7], [-10.03, 0.93, 53.69], [-8.54, 5.39, 53.42], [-10.03, 2.54, 52.77], [-8.54, 2.55, 51.68], [-8.54, 5.36, 51.52], [-10.03, 5.39, 50.48], [-11.53, 2.46, 49.72], [-10.03, 1.26, 49.59], [-10.03, 3.83, 49.52], [-8.54, 2.67, 47.68], [-11.53, 5.26, 47.58], [-10.03, 4.05, 47.5], [-8.54, 1.12, 46.65], [-10.03, 1.15, 45.58], [-10.03, 3.91, 45.56], [-8.54, 3.95, 44.49], [-10.03, 1.02, 43.64], [-8.54, 5.52, 43.56], [-8.54, 2.4, 43.46], [-10.03, 1.23, 41.61], [-10.03, 3.82, 41.51], [-8.54, 2.61, 41.44], [-10.03, 5.39, 40.58], [-8.54, 5.43, 39.52], [-8.54, 2.48, 39.49], [-10.03, 2.51, 38.43], [-11.53, 5.29, 37.57], [-10.03, 4.08, 37.49], [-10.03, 0.96, 37.4], [-8.57, 5.51, 35.51], [-11.5, 2.41, 35.39], [-10.03, 1.18, 35.35], [-8.58, 3.98, 34.47], [-10.03, 4.05, 33.31], [-10.03, 1.09, 33.33], [-8.5, 1.13, 32.32], [-10.03, 3.88, 31.32], [-8.46, 2.71, 31.35], [-8.38, 5.36, 31.17]], "relaxed_positions_A": [[-5.98, 2.5, 7.47], [-7.97, 1.45, 6.78], [-7.97, 0.02, 8.91], [-5.98, 4.18, 9.09], [-5.97, 2.84, 11.06], [-7.97, 1.52, 11.0], [-7.97, 0.0, 13.02], [-5.98, 4.16, 13.02], [-5.98, 2.85, 15.01], [-7.97, 1.55, 15.01], [-7.97, 0.0, 17.0], [-5.98, 4.16, 17.0], [-5.98, 2.85, 19.0], [-7.97, 1.55, 19.0], [-7.97, 0.0, 20.99], [-5.98, 4.16, 20.99], [-5.98, 2.85, 22.98], [-7.97, 1.55, 22.98], [-7.96, 0.01, 25.0], [-5.97, 4.17, 24.94], [-6.01, 2.89, 26.94], [-7.98, 1.58, 27.0], [-8.0, 5.6, 28.86], [-6.05, 4.08, 28.93], [-2.0, 2.5, 7.47], [-3.99, 1.45, 6.78], [-3.98, 0.02, 8.91], [-1.99, 4.18, 9.09], [-1.99, 2.84, 11.06], [-3.98, 1.52, 11.0], [-3.98, 0.0, 13.02], [-1.99, 4.16, 13.02], [-1.99, 2.85, 15.01], [-3.98, 1.55, 15.01], [-3.98, 0.0, 17.0], [-1.99, 4.16, 17.0], [-1.99, 2.85, 19.0], [-3.98, 1.55, 19.0], [-3.98, 0.0, 20.99], [-1.99, 4.16, 20.99], [-1.99, 2.85, 22.98], [-3.98, 1.55, 22.98], [-3.99, 0.03, 25.01], [-2.0, 4.17, 24.95], [-1.96, 2.88, 26.93], [-3.99, 1.6, 27.04], [-3.98, 5.44, 28.73], [-1.91, 4.09, 28.91], [-9.97, 2.5, 7.47], [-0.0, 1.45, 6.78], [-11.95, 0.02, 8.91], [-9.96, 4.18, 9.09], [-9.96, 2.84, 11.06], [-11.95, 1.52, 11.0], [0.0, 0.0, 13.02], [-9.96, 4.16, 13.02], [-9.96, 2.85, 15.01], [0.0, 1.55, 15.01], [0.0, 0.0, 17.0], [-9.96, 4.16, 17.0], [-9.96, 2.85, 19.0], [0.0, 1.55, 19.0], [0.0, 0.0, 20.99], [-9.96, 4.16, 20.99], [-9.96, 2.85, 22.98], [0.0, 1.55, 22.98], [-0.01, 0.0, 24.99], [-9.96, 4.18, 24.94], [-9.96, 2.85, 26.9], [-11.94, 1.58, 26.99], [-11.93, 5.62, 28.85], [-9.97, 4.12, 28.85], [-1.07, 4.14, 53.71], [-1.07, 0.92, 53.69], [-11.53, 5.38, 53.42], [-1.07, 2.54, 52.77], [-11.53, 2.55, 51.69], [-11.53, 5.36, 51.52], [-1.07, 5.39, 50.48], [-2.56, 2.45, 49.72], [-1.07, 1.26, 49.59], [-1.07, 3.82, 49.52], [-11.53, 2.66, 47.68], [-2.56, 5.25, 47.58], [-1.07, 4.04, 47.5], [-11.53, 1.11, 46.65], [-1.07, 1.15, 45.58], [-1.07, 3.91, 45.56], [-11.53, 3.94, 44.49], [-1.07, 1.01, 43.64], [-11.53, 5.51, 43.56], [-11.53, 2.39, 43.46], [-1.07, 1.23, 41.61], [-1.07, 3.82, 41.52], [-11.53, 2.61, 41.44], [-1.07, 5.39, 40.58], [-11.53, 5.42, 39.52], [-11.53, 2.48, 39.49], [-1.07, 2.51, 38.43], [-2.56, 5.29, 37.57], [-1.07, 4.08, 37.49], [-1.07, 0.96, 37.4], [-11.5, 5.5, 35.52], [-2.53, 2.39, 35.51], [-1.04, 1.19, 35.38], [-11.5, 3.98, 34.43], [-1.08, 4.0, 33.44], [-1.04, 1.07, 33.44], [-11.55, 1.12, 32.31], [-1.16, 3.91, 31.47], [-11.59, 2.7, 31.36], [-11.65, 5.35, 31.17], [-4.06, 4.14, 53.71], [-4.05, 0.92, 53.69], [-2.56, 5.38, 53.42], [-4.05, 2.54, 52.77], [-2.56, 2.55, 51.69], [-2.56, 5.36, 51.52], [-4.06, 5.39, 50.48], [-5.55, 2.45, 49.72], [-4.06, 1.26, 49.59], [-4.06, 3.82, 49.52], [-2.56, 2.66, 47.68], [-5.55, 5.25, 47.58], [-4.05, 4.04, 47.5], [-2.56, 1.11, 46.65], [-4.05, 1.15, 45.58], [-4.06, 3.91, 45.56], [-2.56, 3.94, 44.49], [-4.05, 1.01, 43.64], [-2.56, 5.51, 43.56], [-2.56, 2.39, 43.46], [-4.06, 1.23, 41.61], [-4.05, 3.82, 41.52], [-2.56, 2.61, 41.44], [-4.05, 5.39, 40.58], [-2.56, 5.42, 39.52], [-2.56, 2.48, 39.49], [-4.05, 2.51, 38.43], [-5.55, 5.29, 37.57], [-4.05, 4.08, 37.49], [-4.05, 0.96, 37.4], [-2.53, 5.52, 35.58], [-5.58, 2.38, 35.52], [-4.05, 1.2, 35.42], [-2.51, 3.96, 34.6], [-4.05, 3.96, 33.65], [-4.05, 1.05, 33.53], [-2.58, 1.05, 32.44], [-4.06, 3.89, 31.78], [-2.63, 2.63, 31.51], [-2.66, 5.22, 31.46], [-7.04, 4.14, 53.71], [-7.04, 0.92, 53.69], [-5.55, 5.38, 53.42], [-7.04, 2.54, 52.77], [-5.55, 2.55, 51.69], [-5.55, 5.36, 51.52], [-7.04, 5.39, 50.48], [-8.54, 2.45, 49.72], [-7.05, 1.26, 49.59], [-7.04, 3.82, 49.52], [-5.55, 2.66, 47.68], [-8.54, 5.25, 47.58], [-7.04, 4.04, 47.5], [-5.55, 1.11, 46.65], [-7.04, 1.15, 45.58], [-7.04, 3.91, 45.56], [-5.55, 3.94, 44.49], [-7.04, 1.01, 43.64], [-5.55, 5.51, 43.56], [-5.55, 2.39, 43.46], [-7.04, 1.23, 41.61], [-7.04, 3.82, 41.52], [-5.55, 2.61, 41.44], [-7.04, 5.39, 40.58], [-5.55, 5.42, 39.52], [-5.55, 2.48, 39.49], [-7.04, 2.51, 38.43], [-8.54, 5.29, 37.57], [-7.04, 4.08, 37.49], [-7.04, 0.96, 37.4], [-5.57, 5.52, 35.58], [-8.57, 2.41, 35.41], [-7.07, 1.19, 35.39], [-5.59, 3.96, 34.61], [-7.04, 4.0, 33.48], [-7.07, 1.07, 33.46], [-5.53, 1.05, 32.47], [-6.95, 3.91, 31.54], [-5.5, 2.63, 31.54], [-5.47, 5.21, 31.5], [-10.03, 4.14, 53.71], [-10.03, 0.92, 53.69], [-8.54, 5.38, 53.42], [-10.03, 2.54, 52.77], [-8.54, 2.55, 51.69], [-8.54, 5.36, 51.52], [-10.03, 5.39, 50.48], [-11.53, 2.45, 49.72], [-10.03, 1.26, 49.59], [-10.03, 3.82, 49.52], [-8.54, 2.66, 47.68], [-11.53, 5.25, 47.58], [-10.03, 4.04, 47.5], [-8.54, 1.11, 46.65], [-10.03, 1.15, 45.58], [-10.03, 3.91, 45.56], [-8.54, 3.94, 44.49], [-10.03, 1.01, 43.64], [-8.54, 5.51, 43.56], [-8.54, 2.39, 43.46], [-10.03, 1.23, 41.61], [-10.03, 3.82, 41.52], [-8.54, 2.61, 41.44], [-10.03, 5.39, 40.58], [-8.54, 5.42, 39.52], [-8.54, 2.48, 39.49], [-10.03, 2.51, 38.43], [-11.53, 5.29, 37.57], [-10.03, 4.08, 37.49], [-10.03, 0.96, 37.4], [-8.56, 5.51, 35.53], [-11.5, 2.41, 35.4], [-10.03, 1.18, 35.34], [-8.58, 3.97, 34.45], [-10.03, 4.04, 33.31], [-10.03, 1.08, 33.34], [-8.51, 1.12, 32.32], [-10.03, 3.88, 31.3], [-8.46, 2.7, 31.37], [-8.38, 5.35, 31.19]], "largest_force_eV_per_A": 0.071}, "run_times": ["structure search with the learned potential PET-MAD and D3 (232 atoms): 583 s on 16 vCPUs (AMD EPYC).", "r²SCAN+rVV10 potentials and edges of a bulk crystal in our DFT code, 2 runs (4 to 10 atoms): 5 to 6 s each on 16 vCPUs (AMD EPYC).", "HSE06 band edges of a bulk crystal in our DFT code, 2 runs (4 to 10 atoms): 8 to 10 s each on 16 vCPUs (AMD EPYC).", "r²SCAN+rVV10 relaxation of a slab in our DFT code, 6 runs (72 to 232 atoms): 71 to 3,961 s each on 16 vCPUs (AMD EPYC, Intel Xeon).", "r²SCAN+rVV10 single point of a slab in our DFT code, 5 runs (72 to 232 atoms): 39 to 376 s each on 16 vCPUs (AMD EPYC, Intel Xeon)."]}